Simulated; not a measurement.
{"series": "The size of a vacancy of P in crystals with a gap, at the charge +3", "what_changes": "the host", "about": "These values are gathered from the members' own records, and the series may have further members that aren't given here. A pair of members is compared in the methods that have both. The methods disagree on it if two put it in opposite orders, each by more than any stated margin, and it's otherwise too close to tell if one is within that margin. Signs are counted likewise. A percentage is null where the mean size is within the margin. Agreement between methods doesn't show that they're right.", "quantities": [{"quantity": "the relaxation volume with the Fermi level tied to the conduction band's edge, in Å³", "methods_and_checks": ["Plane-wave PAW DFT, from supercells' stresses, with each method on its own lattice. Against measurements, and as a share of their mean size, HSE06 missed the volumes of 12 dopants in Si, Ge, GaAs and diamond by 20% on average, the pressure shifts of 16 levels in Si, Ge, GaAs and InP by 19%, and the traceless dipoles of 6 defects in Si and diamond by 26%, with every clear sign right. Most of those levels' shifts are largely the band's own. No other host was checked, and so no oxide or nitride."], "members": [{"member": "zinc-blende GaP", "HSE06": 12.6, "DD-r²SCAN": 12.4, "r²SCAN": 12.3}, {"member": "zinc-blende InP", "HSE06": 71.7, "DD-r²SCAN": 70.2, "r²SCAN": 69.7}], "agreement": {"margin": 0.7, "all methods": {"on_each_member's_sign": {"agree": 2, "disagree": 0}, "on_each_pair's_order": {"agree": 1, "disagree": 0}}, "DD-r²SCAN against HSE06": {"on_each_member's_sign": {"agree": 2, "disagree": 0}, "on_each_pair's_order": {"agree": 1, "disagree": 0}, "mean_difference": -0.85, "mean_absolute_difference_as_percent_of_the_mean_size": 2.0, "mean_absolute_difference_in_changes_between_members_as_percent_of_their_mean_size": 2.2}, "r²SCAN against HSE06": {"on_each_member's_sign": {"agree": 2, "disagree": 0}, "on_each_pair's_order": {"agree": 1, "disagree": 0}, "mean_difference": -1.15, "mean_absolute_difference_as_percent_of_the_mean_size": 2.7, "mean_absolute_difference_in_changes_between_members_as_percent_of_their_mean_size": 2.9}}}]}